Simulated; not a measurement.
{"series": "Ir clusters on bare IrO₂(110)", "what_changes": "the number of atoms", "about": "These values are gathered from the members' own records, and the series may have further members that aren't given here. A pair of members is compared in the methods that have both. The methods disagree on it if two put it in opposite orders, each by more than any stated margin, and it's otherwise too close to tell if one is within that margin. Signs are counted likewise. A percentage is null where the mean size is within the margin. Agreement between methods doesn't show that they're right.", "quantities": [{"quantity": "heaped less flat, for the whole cluster (positive if flat is lower), in eV", "methods_and_checks": ["Slab DFT in our DFT code, on the lowest flat and heaped clusters that a search with learned potentials and DFT found. Each semilocal method relaxed those, and any hybrid's or VASP's values are single points. A positive binding is a gain. One that breaks or much stretches a bond of the slab counts as reacted, and is used only where no other was found, or where most clusters react. A cluster is heaped if an atom sits on top of others, or stands over 1.2 Å above one and clearly further from the slab, so an upright one counts. Any other is called flat, and can be tilted, puckered or even three-dimensional. Either may be a saddle. This method missed our own marks against measurements. In r²SCAN+rVV10, dimers' binding on metals had a median error of 47% (0.09 eV; always guessing the measured median gives 34%), too strong in 6 of 14, with the right sign in 10 of 11 changes over 0.1 eV. Lone atoms' binding, nearly all on metals, had a median error of 26% (0.53 eV; always guessing the measured median gives 15%), too strong in 21 of 26, with the right sign in 48 of 62 changes over 0.1 eV. Whether the flat cluster of six is the lower gave the observed wetting in 50 of 59 pairs, and wrongly said 'wets' in 9 and 'does not wet' in 0, while guessing that metals alone are wetted gets 50. No nitride, silica or passivated face was among these. The search can miss a form's lowest cluster, and the slab, its mesh or a sheet's cell can be too small. A search of twice the effort from another seed, on 25 random pairs whose surface mostly stays intact, ended over 0.1 eV lower for 8 of 129 structures and as much higher for 1 (by at most 1.2 eV, or 11% of that one's binding against free atoms). It found 6 forms that the first hadn't, and missed 3. With a denser mesh (and a metal one layer thicker) or a wider sheet, the binding per atom of 12 clusters of four against free atoms moved by at most 0.09 eV (2%). Heaped less flat moved by at most 0.11 eV (10% of its mean size), but for one case whose new search missed the lowest heap, by 2.0 eV."], "members": [{"member": "2 atoms", "note": "Its own record lists doubts.", "r²SCAN+rVV10": 2.33, "RPBE": 1.44, "PBEsol": 2.07}, {"member": "3 atoms", "note": "Its own record lists doubts.", "r²SCAN+rVV10": 0.43, "RPBE": -0.02, "PBEsol": 0.38}, {"member": "4 atoms", "note": "Its own record lists doubts.", "r²SCAN+rVV10": 0.79, "RPBE": 0.25, "PBEsol": 0.71}, {"member": "5 atoms", "note": "Its own record lists doubts.", "r²SCAN+rVV10": -0.98, "RPBE": -1.24, "PBEsol": -1.18}, {"member": "6 atoms", "note": "Its own record lists doubts.", "r²SCAN+rVV10": -0.14, "RPBE": 0.0, "PBEsol": -0.21}], "agreement": {"margin": 0.05, "all methods": {"on_each_member's_sign": {"agree": 3, "disagree": 0, "too_close_to_tell": 2}, "on_each_pair's_order": {"agree": 9, "disagree": 0, "too_close_to_tell": 1}}, "RPBE against r²SCAN+rVV10": {"on_each_member's_sign": {"agree": 3, "disagree": 0, "too_close_to_tell": 2}, "on_each_pair's_order": {"agree": 9, "disagree": 0, "too_close_to_tell": 1}, "mean_difference": -0.4, "mean_absolute_difference_as_percent_of_the_mean_size": 48.8, "mean_absolute_difference_in_changes_between_members_as_percent_of_their_mean_size": 31.0}, "PBEsol against r²SCAN+rVV10": {"on_each_member's_sign": {"agree": 5, "disagree": 0}, "on_each_pair's_order": {"agree": 10, "disagree": 0}, "mean_difference": -0.132, "mean_absolute_difference_as_percent_of_the_mean_size": 14.1, "mean_absolute_difference_in_changes_between_members_as_percent_of_their_mean_size": 7.3}}}, {"quantity": "binding of the last atom, against a lone adatom, in eV", "methods_and_checks": ["Slab DFT in our DFT code, on the lowest flat and heaped clusters that a search with learned potentials and DFT found. Each semilocal method relaxed those, and any hybrid's or VASP's values are single points. A positive binding is a gain. One that breaks or much stretches a bond of the slab counts as reacted, and is used only where no other was found, or where most clusters react. A cluster is heaped if an atom sits on top of others, or stands over 1.2 Å above one and clearly further from the slab, so an upright one counts. Any other is called flat, and can be tilted, puckered or even three-dimensional. Either may be a saddle. This method missed our own marks against measurements. In r²SCAN+rVV10, dimers' binding on metals had a median error of 47% (0.09 eV; always guessing the measured median gives 34%), too strong in 6 of 14, with the right sign in 10 of 11 changes over 0.1 eV. Lone atoms' binding, nearly all on metals, had a median error of 26% (0.53 eV; always guessing the measured median gives 15%), too strong in 21 of 26, with the right sign in 48 of 62 changes over 0.1 eV. Whether the flat cluster of six is the lower gave the observed wetting in 50 of 59 pairs, and wrongly said 'wets' in 9 and 'does not wet' in 0, while guessing that metals alone are wetted gets 50. No nitride, silica or passivated face was among these. The search can miss a form's lowest cluster, and the slab, its mesh or a sheet's cell can be too small. A search of twice the effort from another seed, on 25 random pairs whose surface mostly stays intact, ended over 0.1 eV lower for 8 of 129 structures and as much higher for 1 (by at most 1.2 eV, or 11% of that one's binding against free atoms). It found 6 forms that the first hadn't, and missed 3. With a denser mesh (and a metal one layer thicker) or a wider sheet, the binding per atom of 12 clusters of four against free atoms moved by at most 0.09 eV (2%). Heaped less flat moved by at most 0.11 eV (10% of its mean size), but for one case whose new search missed the lowest heap, by 2.0 eV."], "members": [{"member": "2 atoms", "note": "Its own record lists doubts.", "r²SCAN+rVV10": 1.98, "RPBE": 1.95, "PBEsol": 2.33}, {"member": "3 atoms", "note": "Its own record lists doubts.", "r²SCAN+rVV10": 1.54, "RPBE": 1.48, "PBEsol": 1.9}, {"member": "4 atoms", "note": "Its own record lists doubts.", "r²SCAN+rVV10": 2.75, "RPBE": 2.47, "PBEsol": 3.14}, {"member": "5 atoms", "note": "Its own record lists doubts.", "r²SCAN+rVV10": 2.32, "RPBE": 2.63, "PBEsol": 2.77}, {"member": "6 atoms", "note": "Its own record lists doubts.", "r²SCAN+rVV10": 1.34, "RPBE": 1.3, "PBEsol": 1.66}], "agreement": {"margin": 0.05, "all methods": {"on_each_member's_sign": {"agree": 5, "disagree": 0}, "on_each_pair's_order": {"agree": 9, "disagree": 1}}, "RPBE against r²SCAN+rVV10": {"on_each_member's_sign": {"agree": 5, "disagree": 0}, "on_each_pair's_order": {"agree": 9, "disagree": 1}, "mean_difference": -0.02, "mean_absolute_difference_as_percent_of_the_mean_size": 7.3, "mean_absolute_difference_in_changes_between_members_as_percent_of_their_mean_size": 33.6}, "PBEsol against r²SCAN+rVV10": {"on_each_member's_sign": {"agree": 5, "disagree": 0}, "on_each_pair's_order": {"agree": 10, "disagree": 0}, "mean_difference": 0.374, "mean_absolute_difference_as_percent_of_the_mean_size": 18.8, "mean_absolute_difference_in_changes_between_members_as_percent_of_their_mean_size": 8.3}}}, {"quantity": "energy per atom over the bulk metal, in eV", "methods_and_checks": ["Slab DFT in our DFT code, on the lowest flat and heaped clusters that a search with learned potentials and DFT found. Each semilocal method relaxed those, and any hybrid's or VASP's values are single points. A positive binding is a gain. One that breaks or much stretches a bond of the slab counts as reacted, and is used only where no other was found, or where most clusters react. A cluster is heaped if an atom sits on top of others, or stands over 1.2 Å above one and clearly further from the slab, so an upright one counts. Any other is called flat, and can be tilted, puckered or even three-dimensional. Either may be a saddle. This method missed our own marks against measurements. In r²SCAN+rVV10, dimers' binding on metals had a median error of 47% (0.09 eV; always guessing the measured median gives 34%), too strong in 6 of 14, with the right sign in 10 of 11 changes over 0.1 eV. Lone atoms' binding, nearly all on metals, had a median error of 26% (0.53 eV; always guessing the measured median gives 15%), too strong in 21 of 26, with the right sign in 48 of 62 changes over 0.1 eV. Whether the flat cluster of six is the lower gave the observed wetting in 50 of 59 pairs, and wrongly said 'wets' in 9 and 'does not wet' in 0, while guessing that metals alone are wetted gets 50. No nitride, silica or passivated face was among these. The search can miss a form's lowest cluster, and the slab, its mesh or a sheet's cell can be too small. A search of twice the effort from another seed, on 25 random pairs whose surface mostly stays intact, ended over 0.1 eV lower for 8 of 129 structures and as much higher for 1 (by at most 1.2 eV, or 11% of that one's binding against free atoms). It found 6 forms that the first hadn't, and missed 3. With a denser mesh (and a metal one layer thicker) or a wider sheet, the binding per atom of 12 clusters of four against free atoms moved by at most 0.09 eV (2%). Heaped less flat moved by at most 0.11 eV (10% of its mean size), but for one case whose new search missed the lowest heap, by 2.0 eV."], "members": [{"member": "2 atoms", "note": "Its own record lists doubts.", "r²SCAN+rVV10": 2.19, "RPBE": 2.1, "PBEsol": 2.49}, {"member": "3 atoms", "note": "Its own record lists doubts.", "r²SCAN+rVV10": 2.0, "RPBE": 1.93, "PBEsol": 2.24}, {"member": "4 atoms", "note": "Its own record lists doubts.", "r²SCAN+rVV10": 1.61, "RPBE": 1.6, "PBEsol": 1.81}, {"member": "5 atoms", "note": "Its own record lists doubts.", "r²SCAN+rVV10": 1.46, "RPBE": 1.37, "PBEsol": 1.62}, {"member": "6 atoms", "note": "Its own record lists doubts.", "r²SCAN+rVV10": 1.52, "RPBE": 1.44, "PBEsol": 1.68}], "agreement": {"margin": 0.04, "all methods": {"on_each_member's_sign": {"agree": 5, "disagree": 0}, "on_each_pair's_order": {"agree": 10, "disagree": 0}}, "RPBE against r²SCAN+rVV10": {"on_each_member's_sign": {"agree": 5, "disagree": 0}, "on_each_pair's_order": {"agree": 10, "disagree": 0}, "mean_difference": -0.068, "mean_absolute_difference_as_percent_of_the_mean_size": 3.9, "mean_absolute_difference_in_changes_between_members_as_percent_of_their_mean_size": 9.3}, "PBEsol against r²SCAN+rVV10": {"on_each_member's_sign": {"agree": 5, "disagree": 0}, "on_each_pair's_order": {"agree": 10, "disagree": 0}, "mean_difference": 0.212, "mean_absolute_difference_as_percent_of_the_mean_size": 12.1, "mean_absolute_difference_in_changes_between_members_as_percent_of_their_mean_size": 18.6}}}]}